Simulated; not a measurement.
{"formula": "CoVSe4", "space_group": "Pmn2_1", "property": "magnetic ground state among collinear orders", "method": {"name": "r²SCAN+rVV10", "program": "dft", "known_error": "On metals of V to Ni other than oxides and halides in our tests, it told rightly whether a magnet has a net moment or is an antiferromagnet in 82 of 96, made strong magnets' net moments 14% too large on average, and gave moments to 13 of 22 that have no magnetic order. Its competing phases and elements may have used any of our builds. Put on one zero, their energies agreed within 0.13 meV per atom in nine of ten, but about one magnetic run in fifty ended in another state."}, "notes": ["The moments are spins alone, and a site's is that within a sphere whose radius is about 0.4 of its atom's shortest bond.", "A label such as Co1 counts that element's sites, in the structure's order.", "The polarisation is averaged over about 0.1 eV.", "Moments that are too large can reverse the polarisation's sign, as they do in iron.", "In our tests, without rVV10, r²SCAN made most magnetic metals' net moments too large, a few by over half. A weak moment can be several times too large, and even a large one may not be real.", "Without a U, r²SCAN+rVV10 can turn an insulating sulfide or selenide with moments into a metal, as r²SCAN did GaV₄S₈ in our tests, though most such metals had no gap in HSE06 either."], "caution": "Some of these results are doubtful; see the notes after them.", "structure": {"cell": {"a": 3.372, "b": 11.495, "c": 12.006}, "sites": [["Co", "2a", 0, 0.0356, 0], ["Co", "2a", 0, 0.2393, 0.4964], ["V", "2a", 0, 0.5536, 0.0024], ["V", "2a", 0, 0.7564, 0.4962], ["Se", "2a", 0, 0.0599, 0.3982], ["Se", "2a", 0, 0.1818, 0.8616], ["Se", "2a", 0, 0.357, 0.1092], ["Se", "2a", 0, 0.3847, 0.6368], ["Se", "2a", 0, 0.5596, 0.3914], ["Se", "2a", 0, 0.6978, 0.8669], ["Se", "2a", 0, 0.8563, 0.0977], ["Se", "2a", 0, 0.9029, 0.6299]], "relaxed_in": "r²SCAN+rVV10", "starting_structure": "a guess, made by putting other elements into a known structure and scaling its cell"}, "values": {"magnetic_order": "ferromagnetic", "kind_of_order_is_decided_in_this_method": false, "net_moment_μB_per_formula_unit": 0.36, "magnetisation_T": 0.036, "site_moments_μB": {"Co1": -0.14, "Co2": -0.13, "V1": 0.61, "V2": 0.64, "Se2": -0.06, "Se3": -0.07, "Se4": -0.06, "Se5": -0.06, "Se6": -0.04, "Se8": -0.04}, "spin_polarisation_at_fermi_level_percent": 18, "list_of_orders": [{"order": "parallel spins", "energy_meV_per_magnetic_atom": 0}, {"order": "spins opposed in none of the V1–V1 pairs at 3.37 Å, all at 6.34 Å, all of the V1–V2 pairs at 6.37 Å and none at 8.10 Å", "energy_meV_per_magnetic_atom": 1.0}, {"order": "spins opposed in none of the V1–V1 pairs at 3.37 Å, none at 6.34 Å, none of the V1–V2 pairs at 6.37 Å and all at 8.10 Å", "energy_meV_per_magnetic_atom": 1.9}, {"order": "spins opposed in all of the V1–V1 pairs at 3.37 Å, half at 6.34 Å, all of the V1–V2 pairs at 6.37 Å and half at 8.10 Å (0.5 μB on V)", "energy_meV_per_magnetic_atom": 6.7}]}, "ground_state": {"method": "r²SCAN+rVV10", "program": "dft", "energy_above_hull_meV_per_atom": 21}, "notes_on_the_results": {"notes": ["By their coarse meshes of k-points, the list's energies can be several meV off.", "The magnetic order is undecided, since the lowest states are too close to rank with confidence. One of them has opposed spins and no net moment, and the values are for another.", "This is the lowest state found from 23 collinear starts. The list's distances and energies, per V, are from rougher runs with fewer k-points, on the structure relaxed from parallel spins. With the two compared states relaxed and with the full k-points, the best other state lies 1.5 meV per V higher. The list leaves out further states, from +6.8 up."]}}